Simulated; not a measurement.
{"series": "Adsorption of SiH3Cl on monoclinic HfO₂(-111)", "what_changes": "how the surface is ended", "about": "These values are gathered from the members' own records, and the series may have further members that aren't given here. A pair of members is compared in the methods that have both. The methods disagree on it if two put it in opposite orders, each by more than any stated margin, and it's otherwise too close to tell if one is within that margin. Signs are counted likewise. A percentage is null where the mean size is within the margin. Agreement between methods doesn't show that they're right.", "quantities": [{"quantity": "adsorption energy, in eV", "methods_and_checks": ["Plane-wave PAW DFT, with one adsorbate in a periodic slab's cell. A learned potential proposed the poses, r²SCAN+rVV10 relaxed the best, and the other functionals took its lowest structure, which they relaxed again on metals and left as it was elsewhere, so another form may be lower in them. Each value is for the lowest structure found in which the adsorbate stays whole, counted from the clean slab and the free adsorbate, and is negative for binding. A member that reacted in every start, or in effect in its lowest structure, is missing. Reactions weren't searched for and no barrier was calculated, so a member with no remark on a lower product may be only metastable too. Members can also differ in their cell, as each one's coverage shows, and unlike surfaces in their slab's thickness and in how fully they're ended."], "members": [{"member": "bare monoclinic HfO₂(-111)", "note": "0.8 per nm²; Cl bonded to the surface's Hf at 2.55 Å, with 1 Si–Cl bond much stretched; the search also met a lower product of a reaction, at -2.39 eV in r²SCAN+rVV10; its class is unchecked against measurements; its own record has a doubt", "r²SCAN+rVV10": -1.75, "rev-vdW-DF2": -1.33, "RPBE-D3": -1.04, "HSE06-D3": -1.93, "ωB97M-V": -1.74}, {"member": "fluorinated monoclinic HfO₂(-111), with 18.3 F per nm²", "note": "0.8 per nm²; Cl partly bonded to the surface's Hf at 3.31 Å; counted from a metastable form of the clean slab; its class is unchecked against measurements", "r²SCAN+rVV10": -0.44, "rev-vdW-DF2": -0.33, "RPBE-D3": -0.24, "HSE06-D3": -0.5, "ωB97M-V": -0.48}, {"member": "hydroxylated monoclinic HfO₂(-111), with 2.3 terminal OH and 2.3 bridging OH per nm²", "note": "0.8 per nm²; Cl bonded to the surface's Hf at 2.55 Å, with 1 Si–Cl bond much stretched; the search also met a lower product of a reaction, at -1.84 eV in r²SCAN+rVV10; its class is unchecked against measurements; its own record has a doubt", "r²SCAN+rVV10": -1.48, "rev-vdW-DF2": -1.15, "RPBE-D3": -0.97, "HSE06-D3": -1.62, "ωB97M-V": -1.47}], "agreement": {"margin": 0.05, "all methods": {"on_each_member's_sign": {"agree": 3, "disagree": 0}, "on_each_pair's_order": {"agree": 3, "disagree": 0}}, "rev-vdW-DF2 against r²SCAN+rVV10": {"on_each_member's_sign": {"agree": 3, "disagree": 0}, "on_each_pair's_order": {"agree": 3, "disagree": 0}, "mean_difference": 0.287, "mean_absolute_difference_as_percent_of_the_mean_size": 23.4, "mean_absolute_difference_in_changes_between_members_as_percent_of_their_mean_size": 23.7}, "RPBE-D3 against r²SCAN+rVV10": {"on_each_member's_sign": {"agree": 3, "disagree": 0}, "on_each_pair's_order": {"agree": 3, "disagree": 0}, "mean_difference": 0.473, "mean_absolute_difference_as_percent_of_the_mean_size": 38.7, "mean_absolute_difference_in_changes_between_members_as_percent_of_their_mean_size": 38.9}, "HSE06-D3 against r²SCAN+rVV10": {"on_each_member's_sign": {"agree": 3, "disagree": 0}, "on_each_pair's_order": {"agree": 3, "disagree": 0}, "mean_difference": -0.127, "mean_absolute_difference_as_percent_of_the_mean_size": 10.4, "mean_absolute_difference_in_changes_between_members_as_percent_of_their_mean_size": 9.2}, "ωB97M-V against r²SCAN+rVV10": {"on_each_member's_sign": {"agree": 3, "disagree": 0}, "on_each_pair's_order": {"agree": 3, "disagree": 0}, "mean_difference": -0.00667, "mean_absolute_difference_as_percent_of_the_mean_size": 1.6, "mean_absolute_difference_in_changes_between_members_as_percent_of_their_mean_size": 3.8}}}]}